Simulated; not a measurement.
{"property": "local vibrational modes of a defect", "host": "α-quartz SiO₂", "formula": "SiO2", "defect": "Ge on a site of Si paired with an interstitial O", "symbol": "Ge_Si–O_i", "charge": "+2", "space_group_of_the_host": "P3_221", "series": ["Local modes of an interstitial O paired with another defect, in α-quartz SiO₂", "Local modes of Ge_Si–O_i in α-quartz SiO₂, by charge", "Local modes of Ge_Si–O_i(+2) across hosts"], "method": "Every value is calculated by DFT, and not measured, in the plane-wave PAW program VASP 6.6.1, and is in the meta-GGA r²SCAN unless it's under another method's name. The cell has 72 sites, on the lattice of r²SCAN in our DFT code, with one mean-value k-point, a cutoff of 500 eV and the PAW files Ge_d, O_GW_new and Si. Its charge has a uniform background, and its forces no correction for that. Each run began with a rough one in PBEsol, from neutral atoms, whose mismatch in charge can set off a BRMIX warning there. The form and spin that it starts from were the lowest at this charge in HSE06, in a search of many sites, shapes and spins in our DFT code, on an earlier build, in which this charge is stable for some Fermi levels. That leaves out states whose carrier spreads into the host's bands. Such a search misses a lower form in about 4% of cases. r²SCAN relaxed that start, and moved the light atom (O#1) by ±0.02 Å along three axes. The other force constants began as the perfect supercell's in r²SCAN, with guessed springs for new bonds. Those that a local mode needs were then calculated, by further moves along it, until at least 95% of it lay along calculated moves. That analysis is by our own code. To compare methods, the screened hybrid HSE06 and the GGAs PBEsol and RPBE were each set to relax the defect in that cell, and to move it there along the highest of those modes, up to three (only the highest of a degenerate set), allowing for a small change in their shape. All keep that one lattice. Each method's own would change its values. There is no dispersion term, spin–orbit coupling, temperature or zero-point expansion of the lattice.", "lab_check": "For modes of heavier atoms, r²SCAN passed a check against 45 measured lines in semiconductors, with none in an oxide. It found no mode for one. Its harmonic values of the rest were 2.0% off on average and 9% at worst, and its changes between defects in one host were 8% off, with the right sign in 269 of the 270 that were over 3%. HSE06 was about 2% off, and PBEsol and RPBE 3 to 4% too low. Over both H and heavier atoms, 45 isotope shifts were 4.6% off. Most of the measured lines were read in abstracts, reviews and tables, and no mode in a gap of the host's bands was among them.", "known_error": "In 95 defects in oxides, nitrides and other crystals with wide gaps, a cell of about twice this size changed local modes by 0.5% on average and 2.6% at most, but for one that relaxed otherwise. A 2×2×2 k-mesh changed those of about 120 defects by 0.2% on average and 3% at most. Harder PAW files at 950 eV changed 115 defects' modes by 0.5% on average and 7% at most. Moving every atom changed three defects' by at most 0.2%. A mode near a band's edge can count as local in one cell and not in another, and one can be missed if it's weakly localised, above all in a gap, or if it lies mostly on a displaced neighbour. Under 1,000 cm⁻¹ HSE06's values, which come from its forces, are now and then rough. ", "definitions": "A local mode here lies outside the perfect crystal's phonon bands (over 1% above their top, or in a gap and 2.5% clear of them), and has at least 30% of its kinetic energy on the light atoms and their neighbours. The defect's other atoms may have modes of their own, which are given apart, and only where they were calculated and lie over 2% above the bands. The point group is that of the atoms within about 3 Å of the defect, to 0.05 Å. Modes that it makes degenerate are given as one, at their mean, since the cell's shape and its k-points can split them, and can lower the point group too. Wavenumbers are harmonic unless they're called anharmonic, and are for each element's commonest isotope. Whether a mode shows in infrared absorption or Raman scattering isn't calculated. A light atom's force constants and own wavenumbers are with every other atom held, along its three principal axes, and aren't lines of a spectrum. Its quartiles are those of the wavenumbers among which its kinetic energy along that axis is shared once all atoms move. Inside the host's bands these are rough, since they rest mostly on the perfect crystal's force constants, and are no sharp lines. A small v is a vacancy.", "notes": ["In the search this charge was not stable in r²SCAN, so it may not occur in equilibrium."], "structure_in_r²SCAN": {"shape": "One O lies between the sites, with 1 O at 1.22 Å. One Ge lies between the sites, with 4 O at 1.70 to 1.94 Å. A 4-fold site of Si is empty, 1.93 Å from the O and 1.41 Å from the Ge. Those two atoms are 3.20 Å apart.", "point_group": "C1", "atoms_Å": {"O#1": "0.000 0.000 0.000", "O#2": "-0.768 -0.910 0.279", "Ge#3": "-2.563 0.347 -1.881"}, "largest_force_left_eV/Å": 0.007}, "electrons_in_r²SCAN": {"net_spin_μB": 2, "moments_in_the_atoms'_spheres_μB": {"O#1": 1.03, "O#2": 0.61}, "least_gap_within_one_spin_at_the_k_point_eV": 1.07, "energies_of_other_net_spins_above_it_unrelaxed_eV": {"0 μB, with every electron paired (opposed spins weren't tried, and may lie lower)": 1.11, "4 μB": 5.67}}, "top_of_the_host's_phonon_bands_in_r²SCAN": "1226 cm⁻¹, from the force constants of a perfect cell of 144 sites. Those lack the long-range field of the longest longitudinal optical waves, which may lie higher, or in a gap. Without that field a gap among the optical bands can also close, and a mode in it then isn't listed.", "local_modes": [{"r²SCAN_wavenumber_cm⁻¹": 1478, "degeneracy": 1, "lies": "21% above the host's phonon bands", "motion": "It mainly stretches O#2–O#1.", "shares_of_its_kinetic_energy": {"O#1": 0.5, "O#2": 0.49}, "moves_for_a_longest_of_1": {"O#1": "0.62 0.75 -0.23", "O#2": "-0.60 -0.75 0.23"}, "changes_of_bonds_with_those_moves": {"O#1–O#2": 1.99}, "direction_of_O#1's_move": "77° from the c axis", "isotopes_in_r²SCAN": [{"change": "¹⁸O in place of ¹⁶O at O#1", "wavenumber_cm⁻¹": 1436, "shift_cm⁻¹": -41.8}, {"change": "¹⁸O in place of ¹⁶O at O#2", "wavenumber_cm⁻¹": 1438, "shift_cm⁻¹": -40.7}], "by_method_cm⁻¹": {"r²SCAN": 1478, "HSE06": 1646, "PBEsol": 1413, "RPBE": 1376}, "methods'_range_as_%_of_their_mean": 18.3}], "light_atoms_in_r²SCAN": [{"atom": "O#1", "neighbours_Å": {"O#2": 1.223}, "principal_axes": [{"axis": "-0.61 -0.76 0.23", "force_constant_eV/Å²": 66.2, "own_wavenumber_cm⁻¹": 1061, "quartiles_cm⁻¹": [180, 1480, 1480]}, {"axis": "-0.73 0.44 -0.52", "force_constant_eV/Å²": 2.63, "own_wavenumber_cm⁻¹": 212, "quartiles_cm⁻¹": [180, 210, 230]}, {"axis": "-0.30 0.49 0.82", "force_constant_eV/Å²": 0.67, "own_wavenumber_cm⁻¹": 107, "quartiles_cm⁻¹": [70, 100, 120]}]}], "bonds_by_method_Å": {"O#1–O#2": {"r²SCAN": 1.223, "HSE06": 1.201, "PBEsol": 1.235, "RPBE": 1.244}}, "host_crystal": {"primitive_cell_Å": ["4.9192 0.0000 0.0000", "-2.4596 4.2602 0.0000", "0.0000 0.0000 5.4160"], "supercell_matrices": {"72 sites": [[-1, -2, -1], [1, 2, -1], [2, 0, -1]]}}, "run_times": ["r²SCAN relaxation, force constants and local modes, in VASP, in the small cell (73 atoms): 3,987 s on 16 vCPUs (AMD EPYC).", "HSE06 relaxation and displacements, in VASP, in the small cell (73 atoms): 3,911 s on 32 vCPUs (Intel Xeon).", "PBEsol relaxation and displacements, in VASP, in the small cell (73 atoms): 1,062 s on 16 vCPUs (AMD EPYC).", "RPBE relaxation and displacements, in VASP, in the small cell (73 atoms): 1,226 s on 16 vCPUs (AMD EPYC).", "r²SCAN single point at another spin, in VASP, in the small cell, 2 runs (73 atoms): 58 to 138 s each on 16 vCPUs (AMD EPYC)."]}